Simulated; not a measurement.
{"series": "Guests at the Σ5 (210)[001] symmetric tilt boundary of Ni (fcc)", "what_changes": "the guest", "about": "These values are gathered from the members' own records, and the series may have further members that aren't given here. A pair of members is compared in the methods that have both. The methods disagree on it if two put it in opposite orders, each by more than any stated margin, and it's otherwise too close to tell if one is within that margin. Signs are counted likewise. A percentage is null where the mean size is within the margin. Agreement between methods doesn't show that they're right.", "quantities": [{"quantity": "segregation energy, in eV: the guest's lowest form at the boundary less its lowest in the bulk, so negative where it's bound", "methods_and_checks": ["In our tests on 14 cases in metals, twice the area moved the lowest segregation energy by 0.04 eV on average (6% of the mean size, and at most 0.20 eV), and the change in the work of separation by 0.05 eV on average (5% of the mean size, and at most 0.39 eV). Harder searches on other potentials found a form over 0.05 eV lower, in the bulk or at the boundary, in none of 40 random cases, and on the faces in 1 of 40. This sort missed its lab check, of segregation energies in metals. Differences between guests' enthalpies in one metal were off by 0.43 eV, or 139% of their measured size. The median of three of our higher-energy boundaries stood for a polycrystal. Ours is the lowest site's energy at 0 K, while a measurement is made hot, and averages over many sites."], "members": [{"member": "H"}, {"member": "Li"}, {"member": "B"}, {"member": "S"}, {"member": "Cr"}, {"member": "Co"}, {"member": "Cu"}, {"member": "Se"}, {"member": "In"}, {"member": "Sn"}, {"member": "Sb"}, {"member": "Te"}, {"member": "W"}, {"member": "Tl"}, {"member": "Pb"}, {"member": "Bi"}]}, {"quantity": "change in the ideal work of separation, in eV for each guest, when the boundary is parted into two free faces, with the guest in its lowest form on or just under either face", "methods_and_checks": ["In our tests on 14 cases in metals, twice the area moved the lowest segregation energy by 0.04 eV on average (6% of the mean size, and at most 0.20 eV), and the change in the work of separation by 0.05 eV on average (5% of the mean size, and at most 0.39 eV). Harder searches on other potentials found a form over 0.05 eV lower, in the bulk or at the boundary, in none of 40 random cases, and on the faces in 1 of 40. This sort passed its lab check, of the sign of a guest's effect on cohesion in metals. Most of those measurements are loose, and the size of the change is unchecked."], "members": [{"member": "H"}, {"member": "Li"}, {"member": "B"}, {"member": "S"}, {"member": "Cr"}, {"member": "Co"}, {"member": "Cu"}, {"member": "Se"}, {"member": "In"}, {"member": "Sn"}, {"member": "Sb"}, {"member": "Te"}, {"member": "Tl"}, {"member": "Pb"}, {"member": "Bi"}]}]}